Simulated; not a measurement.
{"property": "segregation of a dopant, solute or vacancy to a planar fault", "host": "Si", "host_structure": "diamond-cubic", "fault": "coherent twin boundary on (1 1 1)", "guest": "In on a site of Si, at a charge of −1", "series": ["Guests on sites of Si at the coherent twin boundary on (1 1 1) in diamond-cubic Si"], "definition": "A segregation energy is that of the cell with the guest at a site, less that with it at the reference, 8.2 Å from the fault's middle. A negative one means that the fault binds the guest. The cell has a uniform background of opposite charge, and no free carriers. The record is for this charge alone, which needn't be the stable one.", "method": "r²SCAN in VASP 6.6.1, with plane waves and PAW, in a fixed periodic cell of 288 sites, in which the faults lie 19 Å apart and the guest 13.3 Å from its images. The learned potential PET-MAD, which knows no charge, relaxed 24 starts, with the guest or its neighbours pushed off each site. r²SCAN relaxed every atom, from each ideal site, shaken and without symmetry. It took the PAW files Si and In_d, and our own optimiser moved the atoms. Any Bader charges are critic2's, on VASP's grid, and any moments are within the PAW spheres. The plane waves had a cutoff of 350 eV, with Gaussian smearing of 0.01 eV, and energies are taken to zero width. The k-mesh was 2×2×1, shifted off Γ. Each final structure was run with and without spin, unless it had closed shells and a gap of over 0.4 eV, and the lower state kept. HSE06 and PBEsol repeated the main sites as single points on r²SCAN's structures, at 350 and 350 eV. The structures were scaled by 0.999 for PBEsol, which brings the pure host to that functional's own volume. HSE06 began from r²SCAN's spin, at the one k-point (¼, ¼, ¼) and with a coarser grid for the orbitals, and its energies add r²SCAN's change from those to its own mesh and grid. There is no spin–orbit coupling, and no vibration or temperature. Neighbours are listed out to 2.87 Å, or to 1.22 times the nearest one's distance if that is more. The clean fault's and the perfect crystal's values are from smaller cells, with their own meshes and cutoffs. VASP's warning BRMIX is harmless where it comes from starting a charged cell with neutral atoms' densities.", "known_errors": "No segregation energy has been checked against a measurement. Wider or longer cells moved ten guests' energies by 0.003 eV (3%) on average, and at most by 0.019. A search with about three times the starts, and harder shakes, changed one of 32 cases drawn at random by over 0.01 eV: an interstitial H, by 0.08. None of those guests had a lone pair. Any checks and tests that are quoted were made in another program, our DFT code, on like cells. On 33 cases in semiconductors, the two programs' segregation energies differed on average by 0.005 eV (2%) in r²SCAN and 0.004 (2%) in HSE06, and at most by 0.04 of 1.5 eV.", "segregation_energy_on_the_site_nearest_the_fault's_middle_eV": {"r2SCAN": -0.071, "HSE06": -0.069, "PBEsol": -0.065}, "agreement": "The methods agree on the sign. They span 0.006, or 9% of their mean size.", "sites": [{"height_ang": -1.19, "segregation_energy_eV": {"r2SCAN": -0.071, "HSE06": -0.069, "PBEsol": -0.065}, "r2SCAN": {"without_the_guest": {"stacking": "hexagonal", "neighbours_ang": "3 Si at 2.356, 1 Si at 2.374"}, "neighbours_ang": "3 Si at 2.515, 1 Si at 2.531", "move_off_the_site_ang": 0.01, "bader_charge_e": 0.2, "gap_on_a_mesh_that_misses_the_band_edges_eV": 0.64}}, {"height_ang": -1.97, "segregation_energy_eV": {"r2SCAN": -0.032, "HSE06": -0.029, "PBEsol": -0.028}, "r2SCAN": {"without_the_guest": {"stacking": "cubic", "neighbours_ang": "4 Si at 2.356"}, "neighbours_ang": "1 Si at 2.514, 3 Si at 2.519", "move_off_the_site_ang": 0.01, "bader_charge_e": 0.2, "gap_on_a_mesh_that_misses_the_band_edges_eV": 0.63}}, {"height_ang": -4.33, "segregation_energy_eV": {"r2SCAN": 0.002}, "r2SCAN": {"without_the_guest": {"stacking": "cubic", "neighbours_ang": "4 Si at 2.355"}, "neighbours_ang": "4 Si at 2.511", "move_off_the_site_ang": 0.02, "bader_charge_e": 0.2, "gap_on_a_mesh_that_misses_the_band_edges_eV": 0.68}}, {"height_ang": -5.11, "segregation_energy_eV": {"r2SCAN": 0.005}, "r2SCAN": {"without_the_guest": {"stacking": "cubic", "neighbours_ang": "4 Si at 2.355"}, "neighbours_ang": "3 Si at 2.510, 1 Si at 2.515", "move_off_the_site_ang": 0.01, "bader_charge_e": 0.2, "gap_on_a_mesh_that_misses_the_band_edges_eV": 0.67}}, {"height_ang": -7.47, "segregation_energy_eV": {"r2SCAN": -0.001}, "r2SCAN": {"without_the_guest": {"stacking": "cubic", "neighbours_ang": "4 Si at 2.355"}, "neighbours_ang": "3 Si at 2.511, 1 Si at 2.517", "move_off_the_site_ang": 0.0, "bader_charge_e": 0.2, "gap_on_a_mesh_that_misses_the_band_edges_eV": 0.69}}, {"height_ang": 8.25, "role": "the reference", "stands_at_eV": 0.0, "r2SCAN": {"without_the_guest": {"stacking": "cubic", "neighbours_ang": "4 Si at 2.355"}, "neighbours_ang": "3 Si at 2.511, 1 Si at 2.517", "move_off_the_site_ang": 0.0, "bader_charge_e": 0.2, "gap_on_a_mesh_that_misses_the_band_edges_eV": 0.68}}], "clean_fault_r2SCAN": {"energy_mJ_per_m2": 19.0, "expansion_along_the_normal_ang": 0.017, "volume_for_each_site_ang3": 20.14}, "perfect_crystal_r2SCAN": {"space_group": "Fd-3m (227)", "unstrained_cell_to_which_the_indices_refer": {"a_ang": 5.44, "b_ang": 5.44, "c_ang": 5.44, "alpha": 90.0, "beta": 90.0, "gamma": 90.0}, "bulk_modulus_at_fixed_shape_and_sites_GPa": 98, "unstrained_gap_on_its_own_denser_mesh_eV": 0.78}, "structures_r2SCAN": {"about": "The atoms are those nearest the guest, in Å from it, with z along the fault's normal.", "cell_ang": [[11.54, -6.663, 0.0], [0.0, 13.325, 0.0], [0.0, 0.0, 37.723]], "at_a_height_of_-1.19_ang": ["In 0.000 0.000 0.000", "Si 2.050 1.183 -0.848", "Si 0.000 -2.367 -0.848", "Si -2.050 1.184 -0.848", "Si 0.000 0.000 2.531", "Si 1.960 3.357 -0.023", "Si 3.887 0.019 -0.023", "Si -1.927 -3.376 -0.023", "Si 1.927 -3.376 -0.023", "Si -3.887 0.019 -0.023", "Si -1.960 3.356 -0.023", "Si 1.955 1.128 -3.174", "Si 0.000 -2.257 -3.173", "Si -1.954 1.128 -3.174", "Si 1.932 1.115 3.195", "Si 0.000 -2.231 3.194", "Si -1.932 1.115 3.194"], "at_the_reference": ["In 0.000 0.000 0.000", "Si 2.050 1.184 -0.839", "Si 0.000 -2.367 -0.838", "Si -2.050 1.183 -0.838", "Si 0.000 0.001 2.517", "Si 3.884 0.016 -0.013", "Si -1.928 -3.372 -0.013", "Si 1.929 -3.371 -0.014", "Si -3.884 0.016 -0.013", "Si -1.955 3.356 -0.013", "Si 1.956 3.356 -0.013", "Si -1.932 -1.114 3.182", "Si 1.932 -1.114 3.182", "Si 0.000 2.232 3.182", "Si 1.956 1.128 -3.166", "Si -1.955 1.128 -3.166", "Si 0.000 -2.259 -3.166"]}, "run_times": ["r²SCAN relaxation of the perfect crystal, in VASP (2 atoms): 40 s on 16 vCPUs (AMD EPYC).", "r²SCAN relaxation of a fault, with single points of it and of the perfect crystal, in VASP (24 atoms): 175 s on 32 vCPUs (Intel Xeon).", "a search of a guest's sites and forms on the learned potential PET-MAD (288 atoms): 121 s on 16 vCPUs (AMD EPYC).", "r²SCAN runs of the wide cell without a guest, in VASP, 2 runs (288 atoms): 932 to 2,987 s each on 32 vCPUs (AMD EPYC).", "r²SCAN relaxation and single point of a guest at one site, in VASP, 6 runs (288 atoms): 2,355 to 4,771 s each on 32 vCPUs (AMD EPYC).", "HSE06 single points on r²SCAN's structures, in VASP, 3 runs (288 atoms): 2,470 to 4,641 s each on 32 vCPUs (AMD EPYC, Intel Xeon).", "PBEsol search for the perfect crystal's volume, in VASP (2 atoms): 10 s on 16 vCPUs (Intel Xeon).", "PBEsol single points on r²SCAN's structures, in VASP, 3 runs (288 atoms): 979 to 2,657 s each on 32 vCPUs (AMD EPYC)."]}